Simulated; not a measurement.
{"property": "binding of a point defect to a dislocation", "host": "Ru", "host_structure": "hcp", "dislocation": "basal ⟨a⟩ edge dislocation", "burgers_vector": "1/3⟨11-20⟩, 2.69 Å long", "line": "⟨1-100⟩", "glide_plane": "(0001)", "defect": "Y in place of Ru", "series": ["Substitutes for Ru, and its vacancy, at the basal ⟨a⟩ edge dislocation in Ru, by defect", "Y in place of Ru at the dislocations of Ru, by dislocation", "Substitutional Y at the basal ⟨a⟩ edge dislocation in hcp elements, by host"], "definition": "The defect's energy in the perfect crystal less that at its best place found at the core, each over the same cell without it, so that a positive value means attraction. The defect is defined by the atoms added and removed, and may take any shape.", "cell": "A periodic cell of 744 atoms, 9.3 Å long along the line, has two straight dislocations of opposite sign. Each lies 23 Å from the nearest other, and the cell was strained to cancel its mean normal stresses across the line, which leaves shear stresses of up to 1.7 GPa. Like dislocations repeat every 42 Å on a glide plane, which makes a split or spread core narrower than a lone one. One dislocation takes the defect.", "method": "Plane-wave PAW DFT in our DFT code, at 0 K, with no vibrations or spin–orbit coupling. Every run has a cutoff of 330 eV (the middle of its fade, and below the program's default for many elements), with our DFT code's larger frozen core for Ru, and Gaussian smearing of 0.25 eV. PBEsol relaxed the structures, at its own lattice. The values in r²SCAN and RPBE are single points on those, scaled to each one's own volume. Each supercell's energy follows our DFT code's search for lower electronic states, magnetic ones included. The reference is a perfect supercell of 256 atoms with the same length along the line. Forces are under 0.02 eV/Å, with the atoms over 11 Å across the line from the defect held, on a 1×1×2 k-mesh that is shifted by a quarter step. Half-shifted meshes of 2×2×6 and 3×3×7 in the two cells, run from the same moments with no new search, change PBEsol's binding by +0.03 eV, which is added to each method's value. They also decide between places within 0.08 eV.", "search": "At the core the learned potential PET-MAD made 47 relaxations, from unlike sites and from random leaps. DFT relaxed 6 structures: the lowest of those and some sites picked for their strain or bonding. The perfect crystal was searched likewise, with 1 in DFT.", "known_errors": "This kind of calculation narrowly missed its check against measurements. r²SCAN gave 9 of 13 bindings within a factor of 1.5 (median error 18%), while H in Al, N in Fe, O in Ta and Ag in Al were 36 to 70% too weak. Differences between like cases had 13 of 16 signs right, but a median error of 53%, where 50% was allowed. That covers only the hosts Al, Fe, Ni, Cu, Ag, Ta and W. In a test with embedded-atom potentials, this cell bound a vacancy 35% more strongly in Mg and 9% more strongly in Zr than a cell over twice as wide. In 5 DFT repeats, a line at least half as long again changed the binding by 0.015 eV (3%) on average. In 11 random cases, a search twice as wide and from another seed changed none by over 0.03 eV (3%). On nine bindings in Al, Cu, Mo and W, eight of them in smaller cells, r²SCAN in VASP differed by 0.012 eV (2%) on average, and by at most 0.035 eV (9%). On 27 in Al, Nb and Ta it differed by 0.029 eV (4%) on average, and most for Fe, whose moments differed too: by 0.12 eV (14%) in Ta, and by 0.23 eV in Nb, where our DFT code found no binding. In 58 tests of r²SCAN, PBEsol and RPBE on small cells, these settings gave forces within 0.5% of those at 600 eV with the default cores.", "binding_energy_eV": {"PBEsol": 3.15, "r²SCAN": 3.26, "RPBE": 3.02}, "agreement": "All find attraction. They span 0.24 eV, or 8% of their mean size.", "by_place": {"about": "PBEsol's binding at each unlike place that it relaxed, on the relaxations' mesh, plus the finer meshes' change of the best place's binding. So the other rows can be 0.1 eV off.", "columns": ["x from the core's middle (Å)", "y", "the clean site's volume (% over the crystal's)", "nearest atoms", "binding (eV)"], "rows": [[0.3, 1.8, 8.9, "11 Ru at 2.62–3.26 Å", 3.15], [-1.1, 1.8, 11.2, "11 Ru at 2.62–3.24 Å", 2.96], [3.1, 1.8, 12.0, "13 Ru at 2.65–3.24 Å", 2.38], [-3.5, -0.2, -2.5, "12 Ru at 2.60–3.14 Å", 0.45], [8.3, -10.9, -0.2, "12 Ru at 2.73–2.77 Å", 0.0, "between the dislocations"], [-2.3, -2.5, -5.0, "12 Ru at 2.59–2.88 Å", -0.66]]}, "structures_in_PBEsol": {"about": "Of the main states. Atoms are given in Å from the guest, with z along the line, and at the core y normal to (0001). The crystal's nearest neighbours are 2.66 Å apart. A Löwdin charge depends on its basis, and suits only a comparison of the two places.", "clean_core": {"atoms_unlike_the_crystal's_by_common_neighbour_analysis_in_4.66_ang_of_line": {"fcc": 4, "other": 10}}, "at_the_core": {"ang_from_the_core's_middle": 1.8, "side": "away from the extra half-plane (stretched)", "clean_site's_Voronoi_volume_percent_over_the_crystal's": 8.9, "nearest_atoms": "11 Ru at 2.62–3.26 Å", "ang_off_its_site": 0.21, "host_atoms_that_moved_over_0.3_bonds": 0, "Lowdin_charge_e": -0.11, "moment_added_to_the_cell_muB": 0.0, "atoms": ["Y 0.00 0.00 0.00", "Ru -0.03 -2.40 -1.06", "Ru 0.03 2.08 1.63", "Ru -1.61 2.12 -0.84", "Ru 1.65 2.13 -0.83", "Ru 1.20 -2.34 1.36", "Ru -1.25 -2.35 1.36", "Ru 1.92 -0.06 2.35", "Ru -1.90 -0.08 2.38", "Ru -1.93 -0.08 -2.41", "Ru 1.94 -0.04 -2.40", "Ru -3.26 0.03 -0.05", "Ru 3.29 0.04 -0.05", "Ru 2.43 -2.21 -0.96", "Ru -2.48 -2.23 -0.95", "Ru 0.02 1.96 -3.03", "Ru -2.93 2.11 1.51", "Ru 2.96 2.13 1.50"]}, "in_the_perfect_crystal": {"nearest_atoms": "12 Ru at 2.73–2.78 Å", "ang_off_its_site": 0.0, "host_atoms_that_moved_over_0.3_bonds": 0, "Lowdin_charge_e": -0.29, "moment_added_to_the_cell_muB": 0.0, "atoms": ["Y 0.00 0.00 0.00", "Ru 0.00 2.21 1.60", "Ru 0.00 -2.21 1.60", "Ru 1.39 -2.21 -0.80", "Ru -1.39 2.21 -0.80", "Ru -1.39 -2.21 -0.80", "Ru 1.39 2.21 -0.80", "Ru -1.39 0.00 -2.40", "Ru 1.39 0.00 -2.40", "Ru 1.40 0.00 2.40", "Ru -1.39 0.00 2.40", "Ru -2.78 0.00 0.01", "Ru 2.78 0.00 0.00", "Ru 0.00 2.12 -3.09", "Ru 0.00 -2.12 -3.09", "Ru 2.68 2.12 1.54", "Ru 2.68 -2.12 1.55", "Ru -2.68 -2.12 1.55", "Ru -2.68 2.12 1.55"]}}, "run_times": ["PBEsol relaxation of the host alone in the dipole's cell, with a search for lower electronic states, in our DFT code (744 atoms): 293 s on one H200.", "a search of a defect's sites and shapes, with the learned potential PET-MAD, 2 runs (256 to 744 atoms): 140 to 208 s each on 16 vCPUs (AMD EPYC, Intel Xeon).", "PBEsol relaxation of the defect in the dipole's cell, with a search for lower electronic states, in our DFT code, 2 runs (744 atoms): 229 to 237 s each on one H100.", "PBEsol relaxation of the defect in the dipole's cell, with a search for lower electronic states, in our DFT code, 4 runs (744 atoms): 201 to 236 s each on one H200.", "PBEsol single point of the host alone in the dipole's cell, on a finer mesh, in our DFT code, 2 runs (744 atoms): 91 to 172 s each on one H200.", "PBEsol single point of the defect in the dipole's cell, on a finer mesh, in our DFT code, which lacked memory, which ended unfinished: 811 s on 32 vCPUs (Intel Xeon).", "PBEsol single point of the defect in the dipole's cell, on a finer mesh, in our DFT code (744 atoms): 99 s on one H200.", "r²SCAN single point of the defect in the dipole's cell, with a search for lower electronic states, in our DFT code (744 atoms): 347 s on one H200.", "r²SCAN single point of the host alone in the dipole's cell, with a search for lower electronic states, in our DFT code (744 atoms): 313 s on one H200.", "RPBE single point of the defect in the dipole's cell, with a search for lower electronic states, in our DFT code (744 atoms): 199 s on one H200.", "RPBE single point of the host alone in the dipole's cell, with a search for lower electronic states, in our DFT code (744 atoms): 185 s on one H200.", "PBEsol relaxation of the host alone in the perfect supercell, with a search for lower electronic states, in our DFT code (256 atoms): 671 s on 16 vCPUs (AMD EPYC).", "PBEsol relaxation of the defect in the perfect supercell, with a search for lower electronic states, in our DFT code (256 atoms): 646 s on 16 vCPUs (AMD EPYC).", "PBEsol single point of the host alone in the perfect supercell, on a finer mesh, in our DFT code (256 atoms): 28 s on one H200.", "PBEsol single point of the defect in the perfect supercell, on a finer mesh, in our DFT code (256 atoms): 28 s on one H200.", "r²SCAN single point of the defect in the perfect supercell, with a search for lower electronic states, in our DFT code (256 atoms): 1,044 s on 16 vCPUs (AMD EPYC).", "r²SCAN single point of the host alone in the perfect supercell, with a search for lower electronic states, in our DFT code (256 atoms): 1,040 s on 16 vCPUs (AMD EPYC).", "RPBE single point of the defect in the perfect supercell, with a search for lower electronic states, in our DFT code (256 atoms): 721 s on 16 vCPUs (AMD EPYC).", "RPBE single point of the host alone in the perfect supercell, with a search for lower electronic states, in our DFT code (256 atoms): 582 s on 16 vCPUs (AMD EPYC)."]}